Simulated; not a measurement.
{"property": "binding of a point defect to a dislocation", "host": "Cu", "host_structure": "fcc", "dislocation": "1/2⟨110⟩ edge dislocation", "burgers_vector": "1/2⟨110⟩, 2.52 Å long", "line": "⟨112⟩", "glide_plane": "{111}", "defect": "interstitial C", "series": ["Interstitials at the 1/2⟨110⟩ edge dislocation in Cu, by defect", "Interstitial C at the dislocations of Cu, by dislocation", "Interstitial C at the 1/2⟨110⟩ edge dislocation in fcc elements, by host"], "definition": "The defect's energy in the perfect crystal less that at its best place found at the core, each over the same cell without it, so that a positive value means attraction. The defect is defined by the atoms added and removed, and may take any shape.", "cell": "A periodic cell of 744 atoms, 8.7 Å long along the line, has two straight dislocations of opposite sign. Each lies 22 Å from the nearest other, and the cell was strained to cancel its mean normal stresses across the line, which leaves shear stresses of up to 0.7 GPa. Like dislocations repeat every 39 Å on a glide plane, which makes a split or spread core narrower than a lone one. One dislocation takes the defect.", "method": "Plane-wave PAW DFT in our DFT code, at 0 K, with no vibrations or spin–orbit coupling. Every run has a cutoff of 330 eV (the middle of its fade, and below the program's default for many elements), with our DFT code's larger frozen core for Cu, and Gaussian smearing of 0.25 eV. PBEsol relaxed the structures, at its own lattice. The values in r²SCAN and RPBE are single points on those, scaled to each one's own volume. Each supercell's energy follows our DFT code's search for lower electronic states, magnetic ones included. The reference is a perfect supercell of 288 atoms with the same length along the line. Forces are under 0.02 eV/Å, with the atoms over 10 Å across the line from the defect held, on a 1×1×2 k-mesh that is shifted by a quarter step. Half-shifted meshes of 2×2×7 and 3×3×7 in the two cells, run from the same moments with no new search, change PBEsol's binding by +0.04 eV, which is added to each method's value. They also decide between places within 0.08 eV.", "search": "At the core the learned potential PET-MAD made 72 relaxations, from unlike hollows and other places and from random leaps. DFT relaxed 4 structures: the lowest of those. The perfect crystal was searched likewise, with 1 in DFT.", "known_errors": "This kind of calculation narrowly missed its check against measurements. r²SCAN gave 9 of 13 bindings within a factor of 1.5 (median error 18%), while H in Al, N in Fe, O in Ta and Ag in Al were 36 to 70% too weak. Differences between like cases had 13 of 16 signs right, but a median error of 53%, where 50% was allowed. That covers only the hosts Al, Fe, Ni, Cu, Ag, Ta and W. In a test with embedded-atom potentials, this cell bound a vacancy 16% more strongly in Al and 26% more strongly in Cu than a cell over twice as wide. In 5 DFT repeats, a line at least half as long again changed the binding by 0.015 eV (3%) on average. In 11 random cases, a search twice as wide and from another seed changed none by over 0.03 eV (3%). On nine bindings in Al, Cu, Mo and W, eight of them in smaller cells, r²SCAN in VASP differed by 0.012 eV (2%) on average, and by at most 0.035 eV (9%). On 27 in Al, Nb and Ta it differed by 0.029 eV (4%) on average, and most for Fe, whose moments differed too: by 0.12 eV (14%) in Ta, and by 0.23 eV in Nb, where our DFT code found no binding. In 58 tests of r²SCAN, PBEsol and RPBE on small cells, these settings gave forces within 0.5% of those at 600 eV with the default cores.", "binding_energy_eV": {"PBEsol": 0.4, "r²SCAN": 0.41, "RPBE": 0.31}, "agreement": "All find attraction. They span 0.10 eV, or 27% of their mean size.", "by_place": {"about": "PBEsol's binding at each unlike place that it relaxed, on the relaxations' mesh, plus the finer meshes' change of the best place's binding. So the other rows can be 0.1 eV off.", "columns": ["x from the core's middle (Å)", "y", "the clean site's volume (% over the crystal's)", "nearest atoms", "binding (eV)"], "rows": [[-5.3, 2.3, 4.5, "6 Cu at 1.89–1.95 Å", 0.4], [-1.2, 0.4, 1.3, "6 Cu at 1.88–1.95 Å", 0.31], [2.7, 4.3, 3.3, "6 Cu at 1.89–1.93 Å", 0.3], [6.9, 0.5, 1.4, "6 Cu at 1.86–2.02 Å", 0.14]]}, "structures_in_PBEsol": {"about": "Of the main states. Atoms are given in Å from the guest, with z along the line, and at the core y normal to {111}. The crystal's nearest neighbours are 2.52 Å apart. An interstitial's clean site is the six nearest atoms of the clean cell. A Löwdin charge depends on its basis, and suits only a comparison of the two places.", "clean_core": {"atoms_unlike_the_crystal's_by_common_neighbour_analysis_in_4.36_ang_of_line": {"bcc": 2, "hcp": 10, "other": 8}}, "at_the_core": {"ang_from_the_core's_middle": 5.8, "side": "away from the extra half-plane (stretched)", "clean_site's_Voronoi_volume_percent_over_the_crystal's": 4.5, "nearest_atoms": "6 Cu at 1.89–1.95 Å", "host_atoms_that_moved_over_0.3_bonds": 0, "Lowdin_charge_e": -1.38, "moment_added_to_the_cell_muB": 0.0, "atoms": ["C 0.00 0.00 0.00", "Cu 0.02 1.12 1.53", "Cu -0.14 -1.08 -1.55", "Cu 1.40 1.03 -0.81", "Cu -1.49 -0.98 0.74", "Cu 1.41 -1.02 0.87", "Cu -1.38 1.11 -0.83", "Cu 0.06 3.09 -0.14", "Cu -0.04 -0.97 3.00", "Cu -0.01 1.03 -3.01", "Cu -0.70 -3.11 -0.24", "Cu 2.72 -1.02 -1.35", "Cu -2.68 1.17 1.37", "Cu 2.72 1.03 1.45", "Cu -2.81 -0.88 -1.52", "Cu 1.69 -3.11 -0.39", "Cu 0.49 -3.10 1.87"]}, "in_the_perfect_crystal": {"nearest_atoms": "6 Cu at 1.90 Å", "host_atoms_that_moved_over_0.3_bonds": 0, "Lowdin_charge_e": -1.38, "moment_added_to_the_cell_muB": 0.0, "atoms": ["C 0.00 0.00 0.00", "Cu 0.00 1.10 1.54", "Cu 0.01 -1.10 -1.54", "Cu -1.34 -1.10 0.77", "Cu 1.34 1.10 -0.77", "Cu -1.35 1.09 -0.77", "Cu 1.35 -1.09 0.77", "Cu 0.00 -1.03 2.93", "Cu 0.00 1.04 -2.93", "Cu -2.55 -1.04 -1.47", "Cu -2.55 1.04 1.47", "Cu 2.55 1.05 1.47", "Cu 0.00 3.13 -0.01", "Cu 0.00 -3.13 0.01", "Cu 2.56 -1.04 -1.47"]}}, "run_times": ["PBEsol relaxation of the host alone in the dipole's cell, with a search for lower electronic states, in our DFT code (744 atoms): 177 s on one H200.", "a search of a defect's sites and shapes, with the learned potential PET-MAD, 2 runs (288 to 744 atoms): 289 to 623 s each on 16 vCPUs (AMD EPYC, Intel Xeon).", "PBEsol relaxation of the defect in the dipole's cell, with a search for lower electronic states, in our DFT code (745 atoms): 176 s on one H100.", "PBEsol relaxation of the defect in the dipole's cell, with a search for lower electronic states, in our DFT code, 3 runs (745 atoms): 169 to 172 s each on one H200.", "PBEsol single point of the host alone in the dipole's cell, on a finer mesh, in our DFT code (744 atoms): 81 s on one H200.", "PBEsol single point of the defect in the dipole's cell, on a finer mesh, in our DFT code (745 atoms): 99 s on one H200.", "r²SCAN single point of the defect in the dipole's cell, with a search for lower electronic states, in our DFT code (745 atoms): 271 s on one H200.", "r²SCAN single point of the host alone in the dipole's cell, with a search for lower electronic states, in our DFT code (744 atoms): 252 s on one H200.", "RPBE single point of the defect in the dipole's cell, with a search for lower electronic states, in our DFT code (745 atoms): 165 s on one H200.", "RPBE single point of the host alone in the dipole's cell, with a search for lower electronic states, in our DFT code (744 atoms): 149 s on one H200.", "PBEsol relaxation of the host alone in the perfect supercell, with a search for lower electronic states, in our DFT code (288 atoms): 675 s on 16 vCPUs (AMD EPYC).", "PBEsol relaxation of the defect in the perfect supercell, with a search for lower electronic states, in our DFT code (289 atoms): 716 s on 16 vCPUs (AMD EPYC).", "PBEsol single point of the host alone in the perfect supercell, on a finer mesh, in our DFT code (288 atoms): 26 s on one H200.", "PBEsol single point of the defect in the perfect supercell, on a finer mesh, in our DFT code (289 atoms): 30 s on one H200.", "r²SCAN single point of the defect in the perfect supercell, with a search for lower electronic states, in our DFT code (289 atoms): 1,174 s on 16 vCPUs (AMD EPYC).", "r²SCAN single point of the host alone in the perfect supercell, with a search for lower electronic states, in our DFT code (288 atoms): 1,146 s on 16 vCPUs (AMD EPYC).", "RPBE single point of the defect in the perfect supercell, with a search for lower electronic states, in our DFT code (289 atoms): 747 s on 16 vCPUs (AMD EPYC).", "RPBE single point of the host alone in the perfect supercell, with a search for lower electronic states, in our DFT code (288 atoms): 707 s on 16 vCPUs (AMD EPYC)."]}